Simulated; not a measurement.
{"formula": "Ni6Sn2P", "space_group": "P-62m", "property": "plasma frequency and Fermi velocity", "method": {"name": "r²SCAN", "program": "The DFT code and BoltzTraP2 26.3.1", "known_error": "In our tests on 28 metals, its plasma frequencies missed the measured ones by 13% in the median and were mostly too high, most of all in the magnets Fe and FeSn, at 1.7 and 2.6 times the measured."}, "notes": ["BoltzTraP2 interpolated the bands from 924 irreducible k-points. The sums over the Fermi surface are at 300 K, without spin–orbit coupling. The plasma frequency is Drude's, unscreened. All electrons are taken to have one mean free path λ, which isn't calculated. Correlations that make electrons heavier are left out."], "structure": {"cell": {"a": 6.438, "c": 3.278}, "sites": [["Ni", "3f", 0.2336, 0, 0], ["Ni", "3g", 0.6432, 0, 0.5], ["Sn", "2c", "1/3", "2/3", 0], ["P", "1b", 0, 0, 0.5]], "relaxed_in": "r²SCAN", "starting_structure": "a guess, made by putting other elements into another crystal's structure, and relaxing or resizing it with learned potentials"}, "values": {"plasma_frequency_eV": 3.72, "rms_fermi_velocity_1e5_m_per_s": 5.47, "resistivity_times_mean_free_path_1e-16_ohm_m2": 20.2, "lowest_plasma_frequency_eV": 3.55, "highest_plasma_frequency_eV": 3.8, "resistivity_times_mean_free_path_along_best_axis_1e-16_ohm_m2": 18.6, "resistivity_times_mean_free_path_along_worst_axis_1e-16_ohm_m2": 24.5}, "ground_state": {"method": "r²SCAN", "program": "dft", "energy_above_hull_meV_per_atom": 73, "magnetic_order": "none"}, "notes_on_the_results": {"notes": ["The plasma frequency is 3.80 eV in the ab plane and 3.55 along c, with a root mean square of 3.72. On their own k-mesh, these sums have 0.23 states per eV and atom at the Fermi level.", "The resistivity times λ is 18.6 × 10⁻¹⁶ Ω m² in the ab plane and 24.5 along c, with a harmonic mean of 20.2."]}, "run_times": {"this_property": ["r²SCAN single point with band energies, 2 runs (9 atoms, 432 k-points): 27 s (bands at 64 k-points) and 43 s (bands at 154 k-points) on 4 vCPUs (Intel Xeon).", "r²SCAN single point with band energies, 5 runs (9 atoms, 432 k-points): from 10 s (bands at 360 k-points) to 32 s (bands at 320 k-points) on 16 vCPUs, summing to 2.0 min.", "BoltzTraP2, band interpolation and Boltzmann transport, 4 runs (9 atoms): from 6 s (5 bands, 64 irreducible k-points) to 10 s (6 bands, 924 irreducible k-points) on 4 vCPUs (Intel Xeon), summing to 28 s.", "Together these used 38 vCPU-minutes."]}}